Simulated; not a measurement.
{"series": "Slip in MnP-type PtSi", "what_changes": "the fault or slip", "about": "These values are gathered from the members' own records, and the series may have further members that aren't given here. A pair of members is compared in the methods that have both. The methods disagree on it if two put it in opposite orders, each by more than any stated margin, and it's otherwise too close to tell if one is within that margin. Signs are counted likewise. A percentage is null where the mean size is within the margin. Agreement between methods doesn't show that they're right.", "quantities": [{"quantity": "the highest energy on the straight path, in mJ/m²", "methods_and_checks": ["r²SCAN relaxed a member in the DFT code, with plane waves and PAW, and any other functional is a single point on that structure, scaled to its own volume but for HSE06 and TASK. The energy of slip hasn't been checked against measurements."], "members": [{"member": "slip by [0 0 1] on (0 1 0)", "r2SCAN": 1620.0, "PBEsol": 1631.0, "RPBE": 1424.0, "LDA": 1669.0}, {"member": "slip by [0 1 0] on (0 0 1)", "r2SCAN": 1606.0, "PBEsol": 1603.0, "RPBE": 1403.0, "LDA": 1636.0}, {"member": "slip by [0 1 0] on (1 0 1)", "r2SCAN": 713.0, "PBEsol": 829.0, "RPBE": 636.0, "LDA": 822.0}, {"member": "slip by [1 0 0] on (0 1 0)", "r2SCAN": 1800.0, "PBEsol": 1805.0, "RPBE": 1569.0, "LDA": 1876.0}], "agreement": {"margin": 5.0, "all methods": {"on_each_member's_sign": {"agree": 4, "disagree": 0}, "on_each_pair's_order": {"agree": 6, "disagree": 0}}, "PBEsol against r2SCAN": {"on_each_member's_sign": {"agree": 4, "disagree": 0}, "on_each_pair's_order": {"agree": 6, "disagree": 0}, "mean_difference": 32.2, "mean_absolute_difference_as_percent_of_the_mean_size": 2.4, "mean_absolute_difference_in_changes_between_members_as_percent_of_their_mean_size": 11.1}, "RPBE against r2SCAN": {"on_each_member's_sign": {"agree": 4, "disagree": 0}, "on_each_pair's_order": {"agree": 6, "disagree": 0}, "mean_difference": -177.0, "mean_absolute_difference_as_percent_of_the_mean_size": 12.3, "mean_absolute_difference_in_changes_between_members_as_percent_of_their_mean_size": 14.3}, "LDA against r2SCAN": {"on_each_member's_sign": {"agree": 4, "disagree": 0}, "on_each_pair's_order": {"agree": 6, "disagree": 0}, "mean_difference": 66.0, "mean_absolute_difference_as_percent_of_the_mean_size": 4.6, "mean_absolute_difference_in_changes_between_members_as_percent_of_their_mean_size": 8.1}}}]}